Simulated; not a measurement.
{"material": "Pm-3m Pd₃Sn(110) on F-43m GaP(110)", "family": "metals on semiconductors and insulators", "design": {"substrate": "GaP", "film": "Pd3Sn", "fit": 1}, "method": "One abrupt interface between two stoichiometric slabs in vacuum, at 0 K, with the film strained to the substrate. Indices are on the axes of each space group's standard setting. Each crystal was relaxed beforehand in r²SCAN+rVV10 in VASP. The learned potential PET-MAD ranked its faces and endings, and with D3 chose the arrangement, and but for magnetic metals and some other magnets set the film's thinning and inner displacements and each slab's far face, which DFT holds as they are. r²SCAN+rVV10 in our DFT code (PAW, 480 eV, dipole correction) relaxed up to 6 Å on each side of the interface, and the same atoms of each slab alone, for up to three pairs of endings. The values are those of the pair with the highest work of separation less the cost of its two cuts, which is the potential's less what the bare slabs gain in DFT. Band edges are those of the unstrained bulk crystals in HSE06, plus any spin–orbit shift from r²SCAN in VASP, lined up by the atoms' potentials in each slab's middle, and followed to the interface along any field there.", "check_against_measurements": {"summary": "The barriers were compared with published measurements on 249 pairs, whatever face was measured and with a pair's two barriers related by its measured gap, and were 0.45 eV off for electrons and 0.53 for holes (root mean square), with the largest misses on wide gaps. Their differences between two substrates under one metal beat predicting none, though for electrons only narrowly without the gaps of over 5 eV, but those between two metals on one substrate didn't: they were 0.44 eV off against 0.38, though 70% of those measured at 0.2 eV or more had the right sign. The works were compared with those of 62 pairs, mostly from liquid drops on ceramics or glass and then raised by 28% (the median by which the solid metals' calculated surface energies exceed their liquids' measured surface tensions), and were 0.76 J/m² too high on average, most of all on nitrides, SiC and diamond, and their differences were worse than predicting none (1.04 against 0.54 J/m²). The dipole is unchecked. Where two metals' barriers were calculated to differ by 0.65 eV or more, the measured difference was typically a third of that, so a ranking of metals is the calculation's, and may not hold in real contacts. The 25 electron barriers that were calculated at 0.6 eV or less, with 1.5 eV or more for holes, were 0.5 eV too low on average. About a fifth of the library was added after this comparison: most of its magnets, ordered alloys and semimetals, every crystal of over 24 atoms, and those with Pr, Nd or a noble gas. Eleven electron barriers with those metals, seven of them Cr's, were then 0.77 eV off, or 0.43 without Cr on BN, which was 2.2 eV too low. Three more were stopped unfinished.", "properties": {"electron barrier": {"bar": "missed, with an error in a change of substrate of 0.63 eV, against a bar of 0.40 and 1.31 for predicting no change", "least_change_taken_as_resolved": "0.65 eV"}, "hole barrier": {"bar": "missed, with an error in a change of substrate of 0.80 eV, against a bar of 0.40 and 1.71 for predicting no change", "least_change_taken_as_resolved": "0.8 eV"}}, "failed": {"a barrier's change between two metals on one substrate": "an error of 0.44 eV, against a bar of 0.40 and 0.38 for predicting no change", "work of separation": "an error in a change of 1.04 J/m², against a bar of 0.45 and 0.54 for predicting no change"}}, "known_limit": "Against measurements of liquid metals on crystals with a gap, this method's works of separation did worse than predicting no change. They are those of ideal, clean faces, and can be many times the measured ones, above all on diamond, SiC and nitrides. Our DFT code often warns that a k-mesh, which is shifted off Γ, lacks the crystal's symmetry. For 107 bulk crystals with that warning, the HSE06 gaps were within 0.1 eV of VASP's. Its effect on the slabs is untested.", "warnings": ["Nothing tests how far the two crystals would react in time, or whether this interface could be grown. Other faces, endings or oxygen contents can give very different values."], "substrate": {"formula": "GaP", "space_group": "F-43m", "lattice_lengths_A": [5.434, 5.434, 5.434], "face": "(110)", "cells_in_the_ending": 1, "outer_planes_before_relaxing": "GaP, GaP at 1.9 Å", "on_the_relaxed_bare_face": "each element's outermost atom lies at a depth of 0.0 Å for P and 0.6 Å for Ga", "hse06_gap_eV": 2.21, "r2scan_rvv10_gap_without_spin_orbit_coupling_eV": 1.79, "spin_orbit_coupling_included": true, "bare_ionisation_energy_eV": 5.75, "bare_electron_affinity_eV": 3.53}, "film": {"formula": "Pd3Sn", "space_group": "Pm-3m", "lattice_lengths_A": [3.993, 3.993, 3.993], "face": "(110)", "cells_in_the_ending": 1, "outer_planes_before_relaxing": "Pd₂, PdSn at 1.4 Å, Pd₂ at 2.8 Å", "on_the_relaxed_bare_face": "each element's outermost atom lies at a depth of 0.0 Å for Pd and 1.3 Å for Sn", "note": "The lattice lengths are the unstrained crystal's, and the bare levels the strained film's.", "bare_work_function_eV": 4.59}, "fit": "1 cell of Pd₃Sn(110) on 1 of GaP(110), with [001] along [1-10], in 20.9 Å² and 40 atoms; the film is strained by −3.8% and −3.8% in the plane and +4.7% along its normal", "values": {"electron_barrier_eV": 1.43, "hole_barrier_eV": 0.78, "work_of_separation_J_per_m2": 2.29, "shortest_distance_across_A": 2.29, "interface_dipole_eV": -0.38}, "standard_errors": {}, "definitions": {"electron_barrier_eV": "The substrate's conduction edge less the Fermi level.", "hole_barrier_eV": "The Fermi level less the substrate's valence edge.", "work_of_separation_J_per_m2": "The energy to part the interface into two relaxed slabs, with the film still strained.", "shortest_distance_across_A": "The shortest distance between an atom of the substrate and one of the film.", "interface_dipole_eV": "How far joining raises the film's levels against the substrate's, from where a common vacuum level puts them."}, "search": ["the learned potential PET-MAD, with D3's dispersion, relaxed 32 placings of 3 pairs of endings, and has a work of separation of 2.31 J/m² for this one", "GaP ends, before relaxing and in one cell of its face, in GaP, GaP at 1.9 Å", "Pd₃Sn ends, before relaxing and in one cell of its face, in Pd₂, PdSn at 1.4 Å, Pd₂ at 2.8 Å"], "other_endings": ["in the same DFT with Pd₃Sn ending in Pd, PdSn at 1.4 Å, Pd₂ at 2.8 Å (the cut goes through a plane of Pd₂, and leaves it partly filled, with Pd), which ranks 0.49 J/m² behind: electron barrier 1.34 eV, hole barrier 0.88 eV, dipole −0.65 eV and work of separation 1.96 J/m², with a bare work function of 4.22 eV for Pd₃Sn and Pd–P nearest across (its joined cell's furthest atom, of Pd, moved 0.21 Å)", "in the same DFT with Pd₃Sn ending in PdSn, Pd₂ at 1.4 Å, PdSn at 2.8 Å, which ranks 0.76 J/m² behind: electron barrier 1.29 eV, hole barrier 0.92 eV, dipole −0.35 eV and work of separation 1.53 J/m², with a bare work function of 4.47 eV for Pd₃Sn and Pd–P nearest across (its joined cell's furthest atom, of Pd, moved 0.19 Å)"], "bonding": "shortest distance across 2.29 Å (Pd–P, the film's atom first); contacts within 1.17 times their covalent radii and 0.7 Å of both atoms' shortest: Pd–P 9.6 per nm² at 2.29–2.37 Å, Pd–Ga 9.6 per nm² at 2.61–2.63 Å", "structure": {"cell_A": [[3.843, 0.0, 0.0], [0.0, 5.434, 0.0], [0.0, 0.0, 46.08]], "symbols": "Ga P Ga P Ga P Ga P Ga P Ga P Ga P Ga P Ga P Ga P Pd Sn Pd Pd Pd Sn Pd Pd Pd Sn Pd Pd Pd Sn Pd Pd Pd Sn Pd Pd", "substrate_atoms": 20, "positions_from_the_learned_potential_A": [[1.92, 2.34, 7.4], [3.84, 1.2, 6.8], [3.84, 0.0, 8.85], [1.92, 4.08, 8.93], [1.92, 2.7, 10.86], [3.84, 1.34, 10.82], [0.0, 0.0, 12.76], [1.92, 4.08, 12.76], [1.92, 2.72, 14.68], [0.0, 1.36, 14.68], [0.0, 0.0, 16.6], [1.92, 4.08, 16.6], [1.92, 2.72, 18.52], [0.0, 1.36, 18.52], [3.84, 0.0, 20.45], [1.92, 4.09, 20.43], [1.92, 2.69, 22.3], [3.84, 1.35, 22.38], [3.84, 5.4, 24.27], [1.93, 3.96, 24.27], [3.82, 1.29, 39.28], [3.82, 4.01, 39.27], [1.9, 2.65, 37.87], [1.9, 5.36, 37.86], [3.82, 4.0, 36.39], [3.82, 1.29, 36.38], [1.9, 5.36, 34.92], [1.9, 2.65, 34.92], [3.82, 1.29, 33.45], [3.82, 4.0, 33.45], [1.9, 2.64, 31.97], [1.9, 5.36, 31.97], [3.82, 4.0, 30.52], [3.82, 1.28, 30.51], [1.9, 5.35, 29.05], [1.9, 2.64, 29.07], [3.82, 1.29, 27.6], [3.83, 4.02, 27.55], [1.9, 2.71, 26.18], [1.9, 0.07, 26.07]], "relaxed_positions_A": [[1.92, 2.34, 7.4], [3.84, 1.2, 6.8], [3.84, 0.0, 8.85], [1.92, 4.08, 8.93], [1.92, 2.7, 10.86], [3.84, 1.34, 10.82], [0.0, 0.0, 12.76], [1.92, 4.08, 12.76], [1.92, 2.72, 14.68], [0.0, 1.36, 14.68], [0.0, 0.0, 16.6], [1.92, 4.08, 16.6], [1.92, 2.72, 18.52], [0.0, 1.36, 18.52], [3.84, 0.0, 20.45], [1.92, 4.08, 20.44], [1.92, 2.69, 22.32], [3.84, 1.34, 22.39], [3.84, 5.34, 24.26], [1.92, 3.91, 24.32], [3.83, 1.29, 39.37], [3.83, 4.01, 39.35], [1.91, 2.65, 37.95], [1.91, 5.36, 37.95], [3.83, 4.0, 36.47], [3.83, 1.29, 36.47], [1.91, 5.36, 35.0], [1.91, 2.65, 35.0], [3.83, 1.29, 33.54], [3.83, 4.0, 33.54], [1.91, 2.64, 32.06], [1.91, 5.36, 32.06], [3.83, 4.01, 30.58], [3.83, 1.28, 30.58], [1.91, 5.35, 29.1], [1.91, 2.64, 29.14], [3.83, 1.29, 27.65], [3.83, 4.04, 27.63], [1.91, 2.74, 26.29], [1.91, 0.11, 26.03]], "largest_force_eV_per_A": 0.031}, "run_times": ["structure search with the learned potential PET-MAD and D3 (40 atoms): 94 s on 16 vCPUs (AMD EPYC).", "r²SCAN+rVV10 potentials and edges of a bulk crystal in our DFT code (2 atoms): 3 s on 16 vCPUs (AMD EPYC).", "HSE06 band edges of a bulk crystal in our DFT code (2 atoms): 8 s on 16 vCPUs (Intel Xeon).", "r²SCAN+rVV10 relaxation of a slab in our DFT code, 7 runs (20 to 40 atoms): 26 to 115 s each on 16 vCPUs (Intel Xeon).", "r²SCAN+rVV10 single point of a slab in our DFT code, 7 runs (20 to 40 atoms): 28 to 237 s each on 16 vCPUs (Intel Xeon)."]}